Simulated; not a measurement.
{"formula": "In3AlSb4", "space_group": "I-42m", "property": "infrared spectrum", "method": {"name": "r²SCAN+rVV10, from the harmonic vibrations at Γ and the Born charges, with the response to a field in r²SCAN", "program": "dft", "known_error": "In our tests of r²SCAN on 200 measured infrared and Raman lines of 41 crystals, half of the frequencies were within 1.6% and nine in ten within 7%, soft ones worst, but no intensity was compared with a measurement."}, "notes": ["By symmetry, the optical modes are 2A1 + 2B1, seen in Raman spectra alone; 4B2 + 6E, seen in both Raman and infrared spectra; and A2, seen in neither.", "Only a few kinds of bond are examined in naming a mode's motion, so it may also stretch others.", "The lines are at their harmonic, transverse frequencies. Stability away from Γ wasn't calculated. Intensities are areas, averaged over directions and for a mole of the formula as it's written. A relative one has the largest as 100, and is null where symmetry forbids the line. Brackets give the direction of the field that is absorbed. Only the main shares of the kinetic energy are given.", "The values leave out spin–orbit coupling.", "The remaining notes are on the crystal's structure and ground state.", "Without spin–orbit coupling, a narrow gap in r²SCAN+rVV10 of a compound of Sb, Te, Hg or Tl can be too wide as well as too narrow.", "With spin–orbit coupling a gap in r²SCAN+rVV10 is usually too narrow, so it needn't be nearer the real one than the gap without."], "caution": "Some of these results are doubtful; see the notes after them.", "structure": {"cell": {"a": 6.425, "c": 12.845}, "sites": [["In", "2a", 0, 0, 0], ["In", "4d", 0, 0.5, 0.25], ["Al", "2b", 0, 0, 0.5], ["Sb", "8i", 0.2395, 0.2395, 0.3792]], "relaxed_in": "r²SCAN+rVV10", "starting_structure": "a guess, made by putting other elements into another crystal's structure, and relaxing or resizing it with learned potentials"}, "values": {"infrared_active_lines": 10, "strongest_line_cm-1": 295, "its_intensity_km_per_mol": 383, "total_intensity_km_per_mol": 1190, "highest_polar_longitudinal_frequency_cm-1": 309, "lines": [{"frequency_cm-1": 43, "symmetry": "E (⊥ c)", "relative_intensity": 0, "raman_active": true, "kinetic_energy": "In 50%, Sb 48%"}, {"frequency_cm-1": 55, "symmetry": "B1", "relative_intensity": null, "raman_active": true, "kinetic_energy": "In 61%, Sb 39%"}, {"frequency_cm-1": 66, "symmetry": "B2 (∥ c)", "relative_intensity": 1, "raman_active": true, "kinetic_energy": "Sb 50%, In 41%"}, {"frequency_cm-1": 69, "symmetry": "E (⊥ c)", "relative_intensity": 2, "raman_active": true, "kinetic_energy": "Sb 54%, In 41%"}, {"frequency_cm-1": 134, "symmetry": "A2", "relative_intensity": null, "raman_active": false, "kinetic_energy": "Sb 100%"}, {"frequency_cm-1": 134, "symmetry": "A1", "relative_intensity": null, "raman_active": true, "kinetic_energy": "Sb 100%"}, {"frequency_cm-1": 149, "symmetry": "A1", "relative_intensity": null, "raman_active": true, "kinetic_energy": "Sb 100%"}, {"frequency_cm-1": 150, "symmetry": "E (⊥ c)", "relative_intensity": 14, "raman_active": true, "kinetic_energy": "In 75%, Sb 21%", "motion": "stretches In–Sb"}, {"frequency_cm-1": 165, "symmetry": "B2 (∥ c)", "relative_intensity": 4, "raman_active": true, "kinetic_energy": "In 70%, Sb 29%", "motion": "stretches In–Sb"}, {"frequency_cm-1": 173, "symmetry": "E (⊥ c)", "relative_intensity": 3, "raman_active": true, "kinetic_energy": "Sb 54%, In 46%", "motion": "stretches In–Sb"}, {"frequency_cm-1": 176, "symmetry": "B2 (∥ c)", "relative_intensity": 52, "raman_active": true, "kinetic_energy": "Sb 52%, In 48%", "motion": "stretches In–Sb"}, {"frequency_cm-1": 177, "symmetry": "E (⊥ c)", "relative_intensity": 90, "raman_active": true, "kinetic_energy": "Sb 52%, In 48%", "motion": "stretches In–Sb"}, {"frequency_cm-1": 185, "symmetry": "B1", "relative_intensity": null, "raman_active": true, "kinetic_energy": "Sb 61%, In 39%", "motion": "stretches In–Sb"}, {"frequency_cm-1": 295, "symmetry": "E (⊥ c)", "relative_intensity": 100, "raman_active": true, "kinetic_energy": "Al 86%", "motion": "stretches Al–Sb"}, {"frequency_cm-1": 305, "symmetry": "B2 (∥ c)", "relative_intensity": 45, "raman_active": true, "kinetic_energy": "Al 87%", "motion": "stretches Al–Sb"}]}, "ground_state": {"method": "r²SCAN+rVV10", "program": "dft", "energy_above_hull_meV_per_atom": 1, "magnetic_order": "none"}, "notes_on_the_results": {"notes": ["The second strongest line, at 177 cm⁻¹, is 90% as strong as the strongest, so a small error could make them change places.", "The Born charges, as means over directions and each element's atoms, are 2.27 for In, 1.80 for Al and −2.15 for Sb."]}, "run_times": {"this_property": ["r²SCAN+rVV10 finite-difference Γ-point phonons with their ground state (8 atoms, 147 k-points): 58 s on 16 vCPUs (AMD EPYC).", "r²SCAN DFPT permittivity and Born charges with their ground state (8 atoms, 147 k-points, further k-points of its own for the field's response): 44 s on 16 vCPUs (AMD EPYC).", "Together these used 27 vCPU-minutes."]}}